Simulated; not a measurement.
{"material": "P4₂/n Hf₃Ge(110) on P6₃/mmc WS₂(0001)", "family": "metals on semiconductors and insulators", "design": {"substrate": "WS2", "film": "Hf3Ge", "fit": 1}, "method": "One abrupt interface between two stoichiometric slabs in vacuum, at 0 K, with the film strained to the substrate. Indices are on the axes of each space group's standard setting. Each crystal was relaxed beforehand in r²SCAN+rVV10 in VASP. The learned potential PET-MAD ranked its faces and endings, and with D3 chose the arrangement, and but for magnetic metals and some other magnets set the film's thinning and inner displacements and each slab's far face, which DFT holds as they are. r²SCAN+rVV10 in our DFT code (PAW, 480 eV, dipole correction) relaxed up to 6 Å on each side of the interface, and the same atoms of each slab alone, for up to three pairs of endings. The values are those of the pair with the highest work of separation less the cost of its two cuts, which is the potential's less what the bare slabs gain in DFT. Band edges are those of the unstrained bulk crystals in HSE06, plus any spin–orbit shift from r²SCAN in VASP, lined up by the atoms' potentials in each slab's middle, and followed to the interface along any field there.", "check_against_measurements": {"summary": "The barriers were compared with published measurements on 249 pairs, whatever face was measured and with a pair's two barriers related by its measured gap, and were 0.45 eV off for electrons and 0.53 for holes (root mean square), with the largest misses on wide gaps. Their differences between two substrates under one metal beat predicting none, though for electrons only narrowly without the gaps of over 5 eV, but those between two metals on one substrate didn't: they were 0.44 eV off against 0.38, though 70% of those measured at 0.2 eV or more had the right sign. The works were compared with those of 62 pairs, mostly from liquid drops on ceramics or glass and then raised by 28% (the median by which the solid metals' calculated surface energies exceed their liquids' measured surface tensions), and were 0.76 J/m² too high on average, most of all on nitrides, SiC and diamond, and their differences were worse than predicting none (1.04 against 0.54 J/m²). The dipole is unchecked. Where two metals' barriers were calculated to differ by 0.65 eV or more, the measured difference was typically a third of that, so a ranking of metals is the calculation's, and may not hold in real contacts. The 25 electron barriers that were calculated at 0.6 eV or less, with 1.5 eV or more for holes, were 0.5 eV too low on average. About a fifth of the library was added after this comparison: most of its magnets, ordered alloys and semimetals, every crystal of over 24 atoms, and those with Pr, Nd or a noble gas. Eleven electron barriers with those metals, seven of them Cr's, were then 0.77 eV off, or 0.43 without Cr on BN, which was 2.2 eV too low. Three more were stopped unfinished.", "properties": {"electron barrier": {"bar": "missed, with an error in a change of substrate of 0.63 eV, against a bar of 0.40 and 1.31 for predicting no change", "least_change_taken_as_resolved": "0.65 eV"}, "hole barrier": {"bar": "missed, with an error in a change of substrate of 0.80 eV, against a bar of 0.40 and 1.71 for predicting no change", "least_change_taken_as_resolved": "0.8 eV"}}, "failed": {"a barrier's change between two metals on one substrate": "an error of 0.44 eV, against a bar of 0.40 and 0.38 for predicting no change", "work of separation": "an error in a change of 1.04 J/m², against a bar of 0.45 and 0.54 for predicting no change"}}, "known_limit": "Against measurements of liquid metals on crystals with a gap, this method's works of separation did worse than predicting no change. They are those of ideal, clean faces, and can be many times the measured ones, above all on diamond, SiC and nitrides.", "warnings": ["Only those faces of Hf₃Ge that have small cells were tried, so it may have one of lower energy.", "Nothing tests how far the two crystals would react in time, or whether this interface could be grown. Other faces, endings or oxygen contents can give very different values."], "substrate": {"formula": "WS2", "space_group": "P6_3/mmc", "lattice_lengths_A": [3.167, 3.167, 12.419], "face": "(0001)", "cells_in_the_ending": 1, "outer_planes_before_relaxing": "S, W at 1.6 Å", "on_the_relaxed_bare_face": "each element's outermost atom lies at a depth of 0.0 Å for S and 1.6 Å for W", "hse06_gap_eV": 1.5, "r2scan_rvv10_gap_without_spin_orbit_coupling_eV": 1.11, "spin_orbit_coupling_included": true, "bare_ionisation_energy_eV": 5.46, "bare_electron_affinity_eV": 3.95}, "film": {"formula": "Hf3Ge", "space_group": "P4_2/n", "lattice_lengths_A": [10.888, 10.888, 5.394], "face": "(110)", "cells_in_the_ending": 1, "outer_planes_before_relaxing": "Hf₄, Hf₄ at 0.5 Å, Hf₂ at 1.7 Å, Ge₂ at 2.2 Å", "on_the_relaxed_bare_face": "each element's outermost atom lies at a depth of 0.0 Å for Hf and 2.2 Å for Ge", "note": "The lattice lengths are the unstrained crystal's, and the bare levels the strained film's.", "bare_work_function_eV": 3.93}, "fit": "1 cell of Hf₃Ge(110) on 10 of WS₂(0001), with [001] along [1-100], in 86.9 Å² and 184 atoms; the film is strained by +2.9% and +1.7% in the plane and −1.3% along its normal", "values": {"electron_barrier_eV": 0.6, "hole_barrier_eV": 0.9, "work_of_separation_J_per_m2": 2.23, "shortest_distance_across_A": 2.43, "interface_dipole_eV": -0.63}, "standard_errors": {}, "definitions": {"electron_barrier_eV": "The substrate's conduction edge less the Fermi level.", "hole_barrier_eV": "The Fermi level less the substrate's valence edge.", "work_of_separation_J_per_m2": "The energy to part the interface into two relaxed slabs, with the film still strained.", "shortest_distance_across_A": "The shortest distance between an atom of the substrate and one of the film.", "interface_dipole_eV": "How far joining raises the film's levels against the substrate's, from where a common vacuum level puts them."}, "search": ["the learned potential PET-MAD, with D3's dispersion, relaxed 32 placings of 3 pairs of endings, and has a work of separation of 2.71 J/m² for this one", "WS₂ ends, before relaxing and in one cell of its face, in S, W at 1.6 Å", "Hf₃Ge ends, before relaxing and in one cell of its face, in Hf₄, Hf₄ at 0.5 Å, Hf₂ at 1.7 Å, Ge₂ at 2.2 Å"], "other_endings": ["in the same DFT with Hf₃Ge ending in Hf₄, Hf₂Ge₂ at 0.5 Å, Ge₂ at 1.1 Å, Hf₂ at 1.6 Å, which ranks 1.03 J/m² behind: electron barrier 0.52 eV, hole barrier 0.98 eV, dipole −0.83 eV and work of separation 1.09 J/m², with a bare work function of 3.64 eV for Hf₃Ge and Hf–S nearest across (its joined cell's furthest atom, of Hf, moved 0.23 Å)", "in the same DFT with Hf₃Ge ending in Hf₂, Ge₂ at 0.5 Å, Hf₂Ge₂ at 1.1 Å, Hf₄ at 1.6 Å, which ranks 1.38 J/m² behind: electron barrier 0.50 eV, hole barrier 1.01 eV, dipole −0.69 eV and work of separation 0.86 J/m², with a bare work function of 3.76 eV for Hf₃Ge and Hf–S nearest across (its joined cell's furthest atom, of Ge, moved 0.24 Å)"], "bonding": "shortest distance across 2.43 Å (Hf–S, the film's atom first); contacts within 1.17 times their covalent radii and 0.7 Å of both atoms' shortest: Hf–S 27.6 per nm² at 2.43–2.61 Å", "structure": {"cell_A": [[0.0, 5.486, 0.0], [-15.837, 0.0, 0.0], [0.0, 0.0, 50.4]], "symbols": "S W S S W S S W S S W S S W S S W S S W S S W S S W S S W S S W S S W S S W S S W S S W S S W S S W S S W S S W S S W S S W S S W S S W S S W S S W S S W S S W S S W S S W S S W S S W S S W S S W S S W S S W S S W S S W S S W S S W S S W S Hf Hf Ge Ge Hf Hf Ge Ge Hf Hf Hf Hf Hf Hf Hf Hf Ge Ge Hf Hf Ge Ge Hf Hf Hf Hf Hf Hf Hf Hf Hf Hf Hf Hf Ge Ge Hf Hf Ge Ge Hf Hf Hf Hf Hf Hf Hf Hf Ge Ge Hf Hf Ge Ge Hf Hf Hf Hf Hf Hf Hf Hf Hf Hf", "substrate_atoms": 120, "positions_from_the_learned_potential_A": [[-11.08, 0.91, 6.77], [-12.67, 1.83, 8.34], [-11.09, 0.91, 9.9], [-12.67, 1.83, 12.95], [-11.09, 0.91, 14.51], [-12.67, 1.83, 16.07], [-11.09, 0.91, 19.16], [-12.67, 1.83, 20.72], [-11.09, 0.91, 22.28], [-12.67, 1.86, 25.32], [-11.06, 0.94, 26.85], [-12.65, 1.84, 28.45], [-12.67, 3.66, 6.77], [-14.25, 4.57, 8.34], [-12.67, 3.66, 9.9], [-14.25, 4.57, 12.95], [-12.67, 3.66, 14.51], [-14.25, 4.57, 16.07], [-12.67, 3.66, 19.16], [-14.25, 4.57, 20.72], [-12.67, 3.66, 22.28], [-14.25, 4.6, 25.3], [-12.68, 3.71, 26.86], [-14.33, 4.61, 28.5], [-7.92, 0.91, 6.77], [-9.5, 1.83, 8.34], [-7.92, 0.91, 9.9], [-9.5, 1.83, 12.95], [-7.92, 0.91, 14.51], [-9.5, 1.83, 16.07], [-7.92, 0.91, 19.16], [-9.5, 1.83, 20.72], [-7.92, 0.91, 22.28], [-9.5, 1.83, 25.28], [-7.95, 0.89, 26.84], [-9.45, 1.82, 28.5], [-9.5, 3.66, 6.77], [-11.09, 4.57, 8.34], [-9.5, 3.66, 9.9], [-11.09, 4.57, 12.95], [-9.5, 3.66, 14.51], [-11.09, 4.57, 16.07], [-9.5, 3.66, 19.16], [-11.09, 4.57, 20.72], [-9.5, 3.66, 22.28], [-11.08, 4.58, 25.31], [-9.48, 3.64, 26.85], [-11.02, 4.61, 28.47], [-4.75, 0.91, 6.77], [-6.34, 1.83, 8.34], [-4.75, 0.91, 9.9], [-6.33, 1.83, 12.95], [-4.75, 0.91, 14.51], [-6.33, 1.83, 16.07], [-4.75, 0.91, 19.16], [-6.33, 1.83, 20.72], [-4.75, 0.91, 22.28], [-6.34, 1.79, 25.29], [-4.75, 0.89, 26.84], [-6.4, 1.75, 28.44], [-6.33, 3.66, 6.77], [-7.92, 4.57, 8.34], [-6.33, 3.66, 9.9], [-7.92, 4.57, 12.95], [-6.33, 3.66, 14.51], [-7.92, 4.57, 16.07], [-6.33, 3.66, 19.16], [-7.92, 4.57, 20.72], [-6.33, 3.66, 22.28], [-7.92, 4.55, 25.28], [-6.36, 3.62, 26.85], [-7.92, 4.6, 28.5], [-1.58, 0.91, 6.77], [-3.17, 1.83, 8.34], [-1.58, 0.91, 9.9], [-3.17, 1.83, 12.95], [-1.58, 0.91, 14.51], [-3.17, 1.83, 16.07], [-1.58, 0.91, 19.16], [-3.17, 1.83, 20.72], [-1.58, 0.91, 22.28], [-3.16, 1.82, 25.32], [-1.58, 0.9, 26.86], [-3.12, 1.84, 28.49], [-3.17, 3.66, 6.77], [-4.75, 4.57, 8.34], [-3.17, 3.66, 9.9], [-4.75, 4.57, 12.95], [-3.17, 3.66, 14.51], [-4.75, 4.57, 16.07], [-3.17, 3.66, 19.16], [-4.75, 4.57, 20.72], [-3.17, 3.66, 22.28], [-4.75, 4.54, 25.31], [-3.14, 3.67, 26.86], [-4.77, 4.5, 28.46], [-14.25, 0.91, 6.77], [-0.0, 1.83, 8.34], [-14.25, 0.91, 9.9], [-0.0, 1.83, 12.95], [-14.25, 0.91, 14.51], [-0.0, 1.83, 16.07], [-14.25, 0.91, 19.16], [-0.0, 1.83, 20.72], [-14.25, 0.91, 22.28], [-0.01, 1.86, 25.31], [-14.27, 0.93, 26.86], [-0.02, 1.92, 28.47], [-15.84, 3.66, 6.77], [-1.58, 4.57, 8.34], [-15.84, 3.66, 9.9], [-1.58, 4.57, 12.95], [-0.0, 3.66, 14.51], [-1.58, 4.57, 16.07], [-0.0, 3.66, 19.16], [-1.58, 4.57, 20.72], [-0.0, 3.66, 22.28], [-1.59, 4.59, 25.29], [-0.01, 3.71, 26.86], [-1.54, 4.58, 28.54], [-8.26, 0.86, 43.62], [-0.33, 3.77, 43.63], [-10.62, 4.99, 43.43], [-2.69, 5.12, 43.43], [-11.0, 2.28, 42.84], [-3.08, 2.35, 42.84], [-5.91, 2.22, 42.88], [-13.84, 2.4, 42.87], [-5.3, 5.01, 42.46], [-13.22, 5.1, 42.46], [-8.22, 3.67, 42.23], [-0.3, 0.95, 42.24], [-7.68, 0.97, 40.72], [-15.6, 3.66, 40.73], [-10.56, 5.23, 40.65], [-2.65, 4.88, 40.65], [-9.97, 2.52, 40.29], [-2.05, 2.11, 40.29], [-4.86, 2.45, 40.29], [-12.78, 2.18, 40.28], [-5.27, 5.23, 39.7], [-13.18, 4.88, 39.7], [-7.74, 3.81, 39.16], [-15.65, 0.82, 39.16], [-11.13, 3.71, 37.99], [-3.21, 0.92, 38.0], [-9.44, 1.1, 37.9], [-1.52, 3.53, 37.91], [-14.37, 3.53, 37.56], [-6.45, 1.09, 37.56], [-12.68, 0.92, 37.47], [-4.76, 3.71, 37.47], [-0.23, 0.8, 36.28], [-8.14, 3.81, 36.28], [-2.69, 4.87, 35.79], [-10.61, 5.24, 35.79], [-3.1, 2.16, 35.22], [-11.02, 2.46, 35.22], [-13.85, 2.11, 35.18], [-5.92, 2.52, 35.17], [-13.23, 4.87, 34.88], [-5.31, 5.24, 34.87], [-0.29, 3.64, 34.7], [-8.2, 0.98, 34.7], [-15.6, 0.97, 33.09], [-7.69, 3.63, 33.1], [-2.64, 5.19, 33.02], [-10.55, 4.91, 33.02], [-2.06, 2.5, 32.65], [-9.98, 2.12, 32.65], [-12.79, 2.44, 32.69], [-4.87, 2.17, 32.67], [-13.18, 5.21, 32.21], [-5.27, 4.88, 32.2], [-15.68, 3.81, 31.54], [-7.76, 0.8, 31.56], [-3.15, 3.67, 30.29], [-11.08, 0.95, 30.29], [-1.52, 0.97, 30.35], [-9.45, 3.62, 30.35], [-6.4, 3.52, 30.2], [-14.29, 1.08, 30.2], [-4.74, 0.86, 30.06], [-12.64, 3.73, 30.07]], "relaxed_positions_A": [[-11.08, 0.91, 6.77], [-12.67, 1.83, 8.34], [-11.09, 0.91, 9.9], [-12.67, 1.83, 12.95], [-11.09, 0.91, 14.51], [-12.67, 1.83, 16.07], [-11.09, 0.91, 19.16], [-12.67, 1.83, 20.72], [-11.09, 0.91, 22.28], [-12.68, 1.89, 25.35], [-11.06, 0.98, 26.86], [-12.66, 1.85, 28.53], [-12.67, 3.66, 6.77], [-14.25, 4.57, 8.34], [-12.67, 3.66, 9.9], [-14.25, 4.57, 12.95], [-12.67, 3.66, 14.51], [-14.25, 4.57, 16.07], [-12.67, 3.66, 19.16], [-14.25, 4.57, 20.72], [-12.67, 3.66, 22.28], [-14.24, 4.62, 25.31], [-12.68, 3.73, 26.88], [-14.33, 4.61, 28.56], [-7.92, 0.91, 6.77], [-9.5, 1.83, 8.34], [-7.92, 0.91, 9.9], [-9.5, 1.83, 12.95], [-7.92, 0.91, 14.51], [-9.5, 1.83, 16.07], [-7.92, 0.91, 19.16], [-9.5, 1.83, 20.72], [-7.92, 0.91, 22.28], [-9.51, 1.85, 25.28], [-7.96, 0.92, 26.85], [-9.47, 1.82, 28.54], [-9.5, 3.66, 6.77], [-11.09, 4.57, 8.34], [-9.5, 3.66, 9.9], [-11.09, 4.57, 12.95], [-9.5, 3.66, 14.51], [-11.09, 4.57, 16.07], [-9.5, 3.66, 19.16], [-11.09, 4.57, 20.72], [-9.5, 3.66, 22.28], [-11.07, 4.6, 25.35], [-9.49, 3.62, 26.87], [-11.01, 4.61, 28.55], [-4.75, 0.91, 6.77], [-6.34, 1.83, 8.34], [-4.75, 0.91, 9.9], [-6.33, 1.83, 12.95], [-4.75, 0.91, 14.51], [-6.33, 1.83, 16.07], [-4.75, 0.91, 19.16], [-6.33, 1.83, 20.72], [-4.75, 0.91, 22.28], [-6.31, 1.81, 25.33], [-4.73, 0.91, 26.89], [-6.42, 1.75, 28.5], [-6.33, 3.66, 6.77], [-7.92, 4.57, 8.34], [-6.33, 3.66, 9.9], [-7.92, 4.57, 12.95], [-6.33, 3.66, 14.51], [-7.92, 4.57, 16.07], [-6.33, 3.66, 19.16], [-7.92, 4.57, 20.72], [-6.33, 3.66, 22.28], [-7.91, 4.55, 25.33], [-6.33, 3.62, 26.88], [-7.93, 4.62, 28.57], [-1.58, 0.91, 6.77], [-3.17, 1.83, 8.34], [-1.58, 0.91, 9.9], [-3.17, 1.83, 12.95], [-1.58, 0.91, 14.51], [-3.17, 1.83, 16.07], [-1.58, 0.91, 19.16], [-3.17, 1.83, 20.72], [-1.58, 0.91, 22.28], [-3.15, 1.85, 25.37], [-1.6, 0.87, 26.91], [-3.11, 1.84, 28.58], [-3.17, 3.66, 6.77], [-4.75, 4.57, 8.34], [-3.17, 3.66, 9.9], [-4.75, 4.57, 12.95], [-3.17, 3.66, 14.51], [-4.75, 4.57, 16.07], [-3.17, 3.66, 19.16], [-4.75, 4.57, 20.72], [-3.17, 3.66, 22.28], [-4.75, 4.56, 25.36], [-3.13, 3.7, 26.89], [-4.76, 4.49, 28.56], [-14.25, 0.91, 6.77], [-0.0, 1.83, 8.34], [-14.25, 0.91, 9.9], [0.0, 1.83, 12.95], [-14.25, 0.91, 14.51], [0.0, 1.83, 16.07], [-14.25, 0.91, 19.16], [0.0, 1.83, 20.72], [-14.25, 0.91, 22.28], [-0.02, 1.87, 25.37], [-14.24, 0.91, 26.88], [-0.02, 1.92, 28.51], [-15.84, 3.66, 6.77], [-1.58, 4.57, 8.34], [-15.84, 3.66, 9.9], [-1.58, 4.57, 12.95], [0.0, 3.66, 14.51], [-1.58, 4.57, 16.07], [0.0, 3.66, 19.16], [-1.58, 4.57, 20.72], [0.0, 3.66, 22.28], [-1.6, 4.61, 25.3], [-0.01, 3.76, 26.88], [-1.52, 4.55, 28.63], [-8.26, 0.83, 43.7], [-0.34, 3.74, 43.7], [-10.62, 4.97, 43.5], [-2.69, 5.1, 43.51], [-11.0, 2.26, 42.92], [-3.08, 2.32, 42.92], [-5.91, 2.2, 42.96], [-13.84, 2.38, 42.95], [-5.3, 4.99, 42.54], [-13.22, 5.08, 42.54], [-8.22, 3.64, 42.31], [-0.3, 0.93, 42.31], [-7.68, 0.94, 40.8], [-15.6, 3.64, 40.8], [-10.56, 5.21, 40.73], [-2.65, 4.86, 40.73], [-9.97, 2.5, 40.37], [-2.05, 2.09, 40.37], [-4.86, 2.42, 40.36], [-12.78, 2.16, 40.36], [-5.27, 5.21, 39.78], [-13.19, 4.86, 39.78], [-7.74, 3.79, 39.23], [-15.65, 0.8, 39.23], [-11.13, 3.69, 38.07], [-3.21, 0.9, 38.07], [-9.44, 1.08, 37.98], [-1.52, 3.51, 37.98], [-14.37, 3.51, 37.64], [-6.45, 1.07, 37.63], [-12.68, 0.9, 37.55], [-4.76, 3.69, 37.55], [-0.23, 0.77, 36.35], [-8.14, 3.79, 36.35], [-2.69, 4.84, 35.87], [-10.61, 5.22, 35.86], [-3.1, 2.14, 35.3], [-11.02, 2.44, 35.3], [-13.85, 2.09, 35.25], [-5.92, 2.49, 35.25], [-13.24, 4.85, 34.97], [-5.32, 5.21, 34.96], [-0.28, 3.62, 34.77], [-8.2, 0.96, 34.76], [-15.61, 0.96, 33.18], [-7.68, 3.64, 33.19], [-2.63, 5.17, 33.09], [-10.55, 4.91, 33.09], [-2.07, 2.48, 32.72], [-9.97, 2.12, 32.72], [-12.78, 2.42, 32.76], [-4.88, 2.15, 32.76], [-13.19, 5.19, 32.29], [-5.25, 4.86, 32.28], [-15.69, 3.77, 31.62], [-7.75, 0.77, 31.63], [-3.19, 3.66, 30.37], [-11.1, 0.95, 30.35], [-1.52, 0.95, 30.4], [-9.47, 3.66, 30.4], [-6.39, 3.51, 30.25], [-14.29, 1.08, 30.27], [-4.75, 0.87, 30.12], [-12.64, 3.74, 30.12]], "largest_force_eV_per_A": 0.073}, "run_times": ["structure search with the learned potential PET-MAD and D3 (184 atoms): 350 s on 16 vCPUs (AMD EPYC).", "r²SCAN+rVV10 potentials and edges of a bulk crystal in our DFT code (6 atoms): 7 s on 16 vCPUs (AMD EPYC).", "HSE06 band edges of a bulk crystal in our DFT code (6 atoms): 10 s on 16 vCPUs (AMD EPYC).", "r²SCAN+rVV10 relaxation of a slab in our DFT code, 7 runs (64 to 184 atoms): 138 to 3,802 s each on 16 vCPUs (Intel Xeon).", "r²SCAN+rVV10 single point of a slab in our DFT code, 3 runs (184 atoms): 185 to 432 s each on 60 vCPUs (AMD EPYC, Intel Xeon).", "r²SCAN+rVV10 single point of a slab in our DFT code, 4 runs (64 to 120 atoms): 173 to 222 s each on 16 vCPUs (Intel Xeon)."]}